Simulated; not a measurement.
{"formula": "FrIO3", "space_group": "R3m", "property": "effective masses", "method": {"name": "r²SCAN without spin–orbit coupling or phonons, as the bare bands' conductivity masses, averaged over each edge's carriers at 300 K", "program": "The DFT code and BoltzTraP2 26.3.1", "known_error": "In our tests against HSE06 with spin–orbit coupling, r²SCAN's mean masses were 8% off for the electrons of 12 semiconductors and 13% off for the holes of nine, which were mostly too light."}, "notes": ["A carrier's mass is the harmonic mean over directions.", "The distance to the next band is the least at one k-point, among the states within 0.1 eV of the edge.", "Spin–orbit coupling on its heavy atoms can change the masses markedly.", "Coordinates of k are in the reciprocal axes of the conventional cell.", "The remaining notes are on the crystal's structure and ground state.", "Nearly all the compounds of Fr from which the hull is built are copies of like elements' compounds, so a missing competing phase is likelier than usual.", "The gap in r²SCAN is typically 20 to 30% too narrow, by our tests.", "With spin–orbit coupling a gap in r²SCAN is usually too narrow, so it needn't be nearer the real one than the gap without."], "structure": {"cell": {"a": 6.752, "c": 8.242}, "sites": [["Fr", "3a", 0, 0, 0], ["I", "3a", 0, 0, 0.4815], ["O", "9b", 0.1376, 0.8624, 0.3804]], "relaxed_in": "r²SCAN", "starting_structure": "a guess, made by putting other elements into another crystal's structure, with its cell estimated from like compounds, by learned potentials and a fit to DFT's volumes"}, "values": {"electron_mass_mₑ": 0.75, "electron_masses_by_direction_mₑ": {"in the ab plane": 0.78, "along c": 0.71}, "electron_density_of_states_mass_mₑ": 1.3, "effective_density_of_conduction_states_at_300_K_per_cm3": 3.5e+19, "conduction_bottom_at": "zone-boundary point k = (0, 1, 0.5)", "distance_to_the_next_conduction_band_eV": 0.0, "hole_mass_mₑ": 1.2, "hole_masses_by_direction_mₑ": {"in the ab plane": 1.6, "along c": 0.8}, "hole_density_of_states_mass_mₑ": 1.1, "effective_density_of_valence_states_at_300_K_per_cm3": 3.1e+19, "valence_top_at": "zone-boundary point k = (0, 1, 0.5)", "distance_to_the_next_valence_band_eV": 0.45}, "ground_state": {"method": "r²SCAN", "program": "dft", "energy_above_hull_meV_per_atom": 0, "magnetic_order": "none"}, "notes_on_the_results": {"notes": ["Two bands meet at the conduction bottom, to within 5 meV."]}, "run_times": {"this_property": ["r²SCAN single point with band energies, 6 runs (5 atoms, 108 k-points): from 15 s (bands at 46 k-points) to 63 s (bands at 320 k-points) on 4 vCPUs (Intel Xeon), summing to 3.2 min.", "BoltzTraP2, band interpolation and Boltzmann transport (5 atoms, 3 bands, 409 irreducible k-points): 20 s on 4 vCPUs (AMD EPYC).", "Together these used 14 vCPU-minutes."]}}